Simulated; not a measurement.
{"formula": "Sc11Si10", "space_group": "I4/mmm", "property": "orbital make-up of the electronic states", "method": {"name": "r²SCAN, with Löwdin's projections of the states", "program": "our DFT code", "known_error": "In our tests on 61 crystals, our DFT code and VASP agreed within 0.05 eV on a centre and 1 point on a share nine times in ten, but another choice of orbitals often changes a share by 10 to 60% of itself, and typically moves a centre by 0.1 eV, or by 0.3 for an early metal's d and 0.7 for a metal's p."}, "notes": ["Our DFT code projects the states on free atoms' orbitals, made orthogonal by Löwdin's method, and our own script averages over energy, so counts and shares are approximate.", "A shell's centre is the mean energy of the middle 80% of its filled states, over all its element's atoms, and its marks are the means around their 10% and 90% points. Its count includes its share of the bonds, so a formally empty shell has one too.", "Energies are from the Fermi level, and states are counted down to −17 eV. A shell may have gaps between its marks, so its centre is a mean and needn't be a level. Weight in a distant band can pull a mark far out, and the centre too.", "Densities of states are of both spins, and are converged to about 5%, except beside narrow peaks and in dips. Those at the Fermi level are averaged over about 0.1 eV, so beside a steep edge they take in its tail.", "The rest of the states lies in shells that aren't named, such as most elements' outer s, or in no orbital, as between the atoms. Most metals' empty p shells aren't projected on, so their neighbours' counts and shares take in part of that weight.", "The d shell of Sc is wide enough to take in part of the neighbours' states, so its weight in the filled states and at the Fermi level can be too high."], "structure": {"cell": {"a": 10.12, "c": 15.104}, "sites": [["Sc", "4e", 0, 0, 0.3371], ["Sc", "8h", 0.1812, 0.1812, 0], ["Sc", "16n", 0, 0.2517, 0.1883], ["Sc", "16n", 0, 0.3236, 0.3972], ["Si", "4d", 0, 0.5, 0.25], ["Si", "4e", 0, 0, 0.109], ["Si", "8h", 0.3813, 0.3813, 0], ["Si", "8i", 0.3667, 0, 0], ["Si", "16m", 0.2086, 0.2086, 0.3186]], "relaxed_in": "r²SCAN", "starting_structure": "a guess, made by putting other elements into another crystal's structure, and relaxing or resizing it with learned potentials"}, "values": {"filled_shells": {"Sc 3d": {"electrons_per_atom": 1.9, "centre_eV": -2.0, "lower_mark_eV": -6.0, "upper_mark_eV": -0.4}, "Si 3p": {"electrons_per_atom": 3.2, "centre_eV": -2.76, "lower_mark_eV": -6.0, "upper_mark_eV": -1.0}}, "states_at_the_fermi_level_per_eV_per_atom": 0.6, "mean_states_per_eV_per_atom_in_ranges_from_the_fermi_level": {"−1.5 to 0 eV": 0.51, "−0.3 to 0 eV": 0.45, "0 to 0.3 eV": 0.55, "0 to 1.5 eV": 0.65}, "shares_at_the_fermi_level_percent": {"Sc 3d": 77, "Si 3p": 14, "the rest": 9}, "states_at_the_fermi_level_per_eV_per_atom_of_its_element": {"Sc 3d": 0.88, "Si 3p": 0.17}}, "ground_state": {"method": "r²SCAN", "program": "our DFT code", "energy_above_hull_meV_per_atom": 51, "magnetic_order": "none"}, "notes_on_the_results": {"notes": ["Within 1.5 eV of the Fermi level the density of states, per eV and atom and averaged over about 0.1 eV, is highest (0.89) at the lower end of that range. Within 1.5 eV of the Fermi level it is lowest (0.16) at −0.40 eV."]}, "run_times": {"this_property": ["Our DFT code, r²SCAN single point with density of states (42 atoms, 5×5×5 k-mesh, 9×9×9 k-mesh for the density of states): 2.1 min on 16 vCPUs (AMD EPYC)."]}}